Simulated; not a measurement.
{"title": "Diffusion of Ge through NiSi₂, as an interstitial", "series": ["Ge in silicides, between the sites", "Guests in NiSi₂, between the sites"], "method": "Plane-wave PAW DFT in our DFT code, in a neutral periodic cell of the ideal crystal, of fixed size, at 0 K, with no zero-point energy or spin–orbit coupling. The learned potential PET-MAD-S 1.6 proposed starting structures, and gives none of the values. r²SCAN relaxed them with quicker settings: a 2×2×2 k-mesh, a smearing of 0.2 eV, coarser grids, larger cores for a host's late metals, and plane waves that fade out around 390 eV. r²SCAN's energies are single points at those structures, on a 5×5×5 mesh (interpolated from a coarser one) with that cutoff at 510 eV and a search for lower electronic and magnetic states, and are extrapolated from a smearing of 0.1 eV to none. PBEsol, RPBE and optB86b-vdW gave single points on the coarse mesh, with spin only where r²SCAN has moments and with those structures stretched to each one's own lattice, and take r²SCAN's correction for the mesh.", "search": "The potential found 9 forms and tried 58 paths between them. r²SCAN then made 24 relaxations, screened the saddles that could matter by single points, and made 30 climbing-image elastic bands, from bent starts. No saddle's vibrations were calculated. The search lets the guest push out a host atom that stays near, but adds no other defect to the ideal crystal. This is diffusion through the perfect lattice, while in a real film grain boundaries are often much faster.", "definitions": "The migration barrier is the highest saddle of the lowest path found on which the guest can travel without end, over the defect's lowest form. The highest saddle over the guest's own element is the solution energy plus the barrier. The guest comes from diamond-cubic Ge. A relaxation volume is by how much the defect would swell a free crystal, and directions are on the conventional cell's three axes.", "known_errors": "Interstitials' barriers in compounds haven't been checked against measurements. In tests, a final mesh 1.6 times as dense moved 9 barriers by 0.01 eV on average (0.4% of their size, and 0.03 eV at most), and 21 vacancies' formation energies by 0.03 eV on average (1.4% of their size, and 0.13 eV at most). Cells of twice the size moved 14 barriers by 0.09 eV on average (3.0% of their size, and 0.39 eV at most), and 12 vacancies' formation energies by 0.07 eV on average (2.3% of their size, and 0.29 eV at most). VASP in our DFT code's place moved 7 barriers by 0.01 eV on average (0.3% of their size, and 0.02 eV at most), and 4 vacancies' formation energies by 0.01 eV on average (0.3% of their size, and 0.02 eV at most). The search can miss a lower path or form. Of 53 routes that a test searched again, twice as hard and with other potentials, 4 ended with a saddle or a resting form over 0.1 eV lower, and 2 with one that much higher, by up to 23% of the barrier. ", "host": {"name": "NiSi₂", "structure": "fluorite", "space_group": "Fm-3m (225)", "r²SCAN lattice constants, Å": [5.386, 5.386, 5.386], "r²SCAN bulk modulus, GPa": 161, "supercell": "192 sites, at least 15.23 Å from their images", "formation energy, eV per atom": {"r²SCAN": -0.35, "PBEsol": -0.45, "RPBE": -0.31, "optB86b-vdW": -0.33}, "r²SCAN mean Bader charges, e": {"Ni": -0.97, "Si": 0.49}, "r²SCAN chemical potentials, in eV from the pure elements'": {"Ni-rich (where Si vacancies cost nothing)": {"Ni": -0.71, "Si": -0.17}, "Si-rich": {"Ni": -1.05, "Si": 0.0}}}, "values": {"migration barrier, eV": {"r²SCAN": 1.07, "PBEsol": 0.74, "RPBE": 0.97, "optB86b-vdW": 0.97}, "solution energy, eV": {"r²SCAN": 4.88, "PBEsol": 4.31, "RPBE": 3.92, "optB86b-vdW": 4.02}, "highest saddle over the guest's own element, eV": {"r²SCAN": 5.95, "PBEsol": 5.05, "RPBE": 4.89, "optB86b-vdW": 4.99}, "directions": "That barrier is for travel in all three dimensions.", "agreement": "r²SCAN, PBEsol, RPBE and optB86b-vdW put the migration barrier from 0.74 to 1.07 eV, a spread of 31% of r²SCAN's value."}, "rates": {"about": "Each is log₁₀ of a rate in s⁻¹, as ν exp(−E/kT) with that functional's energy. ν is 2.5 THz, the frequency in a sine-shaped well of the limiting hop's r²SCAN height, length and mass. That leaves out the entropy and the number of equivalent hops, which can add two or more decades, and an error of 0.1 eV is 0.75 decades at 400 °C.", "one interstitial's passages over the highest saddle": {"100 °C": {"r²SCAN": -2.1, "PBEsol": 2.3, "RPBE": -0.7, "optB86b-vdW": -0.7}, "400 °C": {"r²SCAN": 4.4, "PBEsol": 6.8, "RPBE": 5.1, "optB86b-vdW": 5.2}, "800 °C": {"r²SCAN": 7.4, "PBEsol": 8.9, "RPBE": 7.8, "optB86b-vdW": 7.9}}}, "the lowest form, in r²SCAN": {"form": "The guest is on a site of Si, 0.2 Å from its centre. An atom of Si (2.4 Å from the guest) stands on a site of Ni. An atom of Ni (3.7 Å from the guest) lies off the sites, 2.08 Å from an atom of Si.", "guest's nearest atoms' distances, Å": {"Ni": [2.37, 2.4, 2.4], "Si": [2.39, 2.63, 2.63, 2.63, 2.92, 2.97, 2.97]}, "guest's Bader charge, e": 0.0, "guest's Bader volume, Å³": 15.7, "guest's moment, μB": 0.0, "relaxation volume, Å³": 29.9, "atoms around the guest (x y z from it, Å)": "Ni -1.31 -1.31 -1.47; Si 1.54 1.54 -0.97; Ni -1.33 1.49 1.34; Ni 1.49 -1.33 1.34; Si 0.11 0.11 2.62; Si 0.11 -2.63 -0.09; Si -2.63 0.11 -0.09; Si -0.08 -0.07 -2.92; Si -0.02 2.97 0.05; Si 2.97 -0.02 0.05"}, "the highest saddle, in r²SCAN": {"on a hop in which": "an atom of Si moves 2.7 Å and the guest moves 2.23 Å", "guest's nearest atoms' distances, Å": {"Si": [2.24, 2.36, 2.36, 2.55, 2.73, 2.8, 2.8], "Ni": [2.33, 2.54, 2.54]}, "guest's Bader charge, e": -0.37, "guest's Bader volume, Å³": 14.2, "guest's moment, μB": 0.0, "relaxation volume, Å³": 23.7, "atoms around the guest (x y z from it, Å)": "Si 1.58 0.24 -1.58; Ni -0.53 2.21 0.53; Si 1.00 0.82 1.97; Si -1.97 0.82 -1.00; Ni 2.40 -0.68 0.48; Ni -0.48 -0.68 -2.40; Si 1.00 -2.12 -1.00; Si -1.85 0.76 1.85; Si -1.78 -1.96 -0.91; Si 0.91 -1.96 1.78; Si -1.70 -1.89 1.70; Ni -0.42 -0.59 3.20; Ni -3.20 -0.59 0.42; Ni -0.40 -3.38 0.40"}, "path": {"about": "Energies here are r²SCAN's with the quicker settings, over form A, which is the lowest with the final ones. These hops can be repeated without end, and each round advances the guest by 3.3 Å along [-1 2 -1] on average.", "forms": {"A": {"energy, eV": 0.0, "form": "The guest is on a site of Si, 0.2 Å from its centre. An atom of Si (2.4 Å from the guest) stands on a site of Ni. An atom of Ni (3.7 Å from the guest) lies off the sites, 2.08 Å from an atom of Si."}, "B": {"energy, eV": 0.27, "form": "The guest is on a site of Si, 0.23 Å from its centre. An atom of Si (2.4 Å from the guest) lies off the sites, 2.23 Å from an atom of Si."}, "C": {"energy, eV": 0.32, "form": "The guest is on a site of Si, 0.38 Å from its centre. An atom of Si lies off the sites, 2.28 Å from the guest."}, "D": {"energy, eV": 0.28, "form": "The guest is on a site of Si, 0.11 Å from its centre. An atom of Si (2.6 Å from the guest) lies off the sites, 2.23 Å from an atom of Si."}, "E": {"energy, eV": 0.31, "form": "The guest is on a site of Si, 0.02 Å from its centre. An atom of Si (2.8 Å from the guest) lies off the sites, 2.24 Å from an atom of Si."}, "F": {"energy, eV": 0.76, "form": "The guest lies off the sites, 1.92 Å from the nearest."}}, "hops": [{"from": "B", "to": "C", "in which": "an atom of Si moves 0.51 Å", "top, eV": 0.33}, {"from": "C", "to": "D", "in which": "an atom of Si moves 0.74 Å", "top, eV": 0.32}, {"from": "D", "to": "E", "in which": "an atom of Si moves 0.57 Å", "top, eV": 0.33}, {"from": "E", "to": "F", "in which": "an atom of Si moves 2.7 Å and the guest moves 2.23 Å", "top, eV": 1.02}, {"from": "F", "to": "E", "in which": "an atom of Si moves 2.7 Å and the guest moves 2.23 Å", "top, eV": 1.02}, {"from": "E", "to": "D", "in which": "an atom of Si moves 0.57 Å", "top, eV": 0.33}, {"from": "D", "to": "C", "in which": "an atom of Si moves 0.74 Å", "top, eV": 0.32}, {"from": "C", "to": "B", "in which": "an atom of Si moves 0.51 Å", "top, eV": 0.33}]}, "run_times": ["r²SCAN relaxation of the perfect supercell, in our DFT code (192 atoms): 103 s on 16 vCPUs (AMD EPYC).", "r²SCAN single points at the full cutoff, on the fine mesh with a search for lower electronic states, and on the coarse mesh, in our DFT code, 3 runs (192 to 193 atoms): 67 to 70 s each on one H100.", "single points in PBEsol, RPBE, optB86b-vdW, in our DFT code, 2 runs (192 to 193 atoms): 13 to 22 s each on one H100.", "relaxations of a reference crystal or molecule in each functional, in our DFT code, 8 runs (1 to 8 atoms): 6 to 21 s each on 8 vCPUs (AMD EPYC).", "a search for forms and paths with the learned potential PET-MAD-S 1.6, which only proposes structures, 2 runs (193 atoms): 2,548 to 4,390 s each on 16 vCPUs (AMD EPYC, Intel Xeon).", "a stretch of the search for the lowest path, which is many r²SCAN relaxations and elastic bands, in our DFT code (193 atoms): 886 s on one H100."]}